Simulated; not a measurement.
{"series": "Local modes of C_O–Ga_Hf in Hf₀.₅Zr₀.₅O₂ in hafnia's polar orthorhombic form, with Hf and Zr in alternate (001) planes, by charge", "what_changes": "the charge", "about": "These values are gathered from the members' own records, and the series may have further members that aren't given here. A pair of members is compared in the methods that have both. The methods disagree on it if two put it in opposite orders, each by more than any stated margin, and it's otherwise too close to tell if one is within that margin. Signs are counted likewise. A percentage is null where the mean size is within the margin. Agreement between methods doesn't show that they're right.", "quantities": [{"quantity": "the harmonic wavenumber of the highest local vibrational mode of the defect's light atoms and their neighbours, in cm⁻¹", "methods_and_checks": ["Plane-wave PAW DFT in VASP, by finite displacements, in cells of 64 to 224 sites. Each method relaxes the defect itself, on one fixed lattice. A mode counts as local only outside the host's phonon bands, so a defect with none may still vibrate faster than one whose mode lies in a gap between them. Another method's value is for the mode that is highest in r²SCAN, though it may not be that method's own highest. It's r²SCAN's value times their ratio, which may be from a smaller cell or fewer k-points. A small v is a vacancy. For modes of heavier atoms, r²SCAN passed a check against 45 measured lines in semiconductors, with none in an oxide. It found no mode for one. Its harmonic values of the rest were 2.0% off on average and 9% at worst, and its changes between defects in one host were 8% off, with the right sign in 269 of the 270 that were over 3%. HSE06 was about 2% off, and PBEsol and RPBE 3 to 4% too low."], "members": [{"member": "+1", "note": "In r²SCAN it lies 20% above the host's phonon bands. The light atom with the largest share is C (69%), which is nearest to O at 1.45 Å and O at 1.50 Å.", "r²SCAN": 939.0, "HSE06": 978.0, "PBEsol": 940.0, "RPBE": 925.0}, {"member": "+3", "note": "In r²SCAN it lies 45% above the host's phonon bands. The light atom with the largest share is C (76%), which is nearest to O at 1.40 Å and O at 1.43 Å. Its form may be metastable in r²SCAN.", "r²SCAN": 1135.0, "HSE06": 1166.0, "PBEsol": 1099.0, "RPBE": 1108.0}], "agreement": {"margin": 10.0, "all methods": {"on_each_member's_sign": {"agree": 2, "disagree": 0}, "on_each_pair's_order": {"agree": 1, "disagree": 0}}, "HSE06 against r²SCAN": {"on_each_member's_sign": {"agree": 2, "disagree": 0}, "on_each_pair's_order": {"agree": 1, "disagree": 0}, "mean_difference": 35.0, "mean_absolute_difference_as_percent_of_the_mean_size": 3.4, "mean_absolute_difference_in_changes_between_members_as_percent_of_their_mean_size": 4.1}, "PBEsol against r²SCAN": {"on_each_member's_sign": {"agree": 2, "disagree": 0}, "on_each_pair's_order": {"agree": 1, "disagree": 0}, "mean_difference": -17.5, "mean_absolute_difference_as_percent_of_the_mean_size": 1.8, "mean_absolute_difference_in_changes_between_members_as_percent_of_their_mean_size": 18.9}, "RPBE against r²SCAN": {"on_each_member's_sign": {"agree": 2, "disagree": 0}, "on_each_pair's_order": {"agree": 1, "disagree": 0}, "mean_difference": -20.5, "mean_absolute_difference_as_percent_of_the_mean_size": 2.0, "mean_absolute_difference_in_changes_between_members_as_percent_of_their_mean_size": 6.6}}}]}